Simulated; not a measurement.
{"property": "segregation of a dopant, solute or vacancy to a planar fault", "host": "BAs", "host_structure": "zinc-blende", "fault": "coherent twin boundary on (1 1 1)", "guest": "Zr on a site of B, at a charge of +1", "series": ["Guests on sites of B at the coherent twin boundary on (1 1 1) in zinc-blende BAs"], "definition": "A segregation energy is that of the cell with the guest at a site, less that with it at the reference, 7.3 Å from the fault's middle. A negative one means that the fault binds the guest. The twin is a rotated one, which keeps the crystal's polarity. The cell has a uniform background of opposite charge, and no free carriers. The record is for this charge alone, which needn't be the stable one. The fault is polar: in r²SCAN an electron's potential energy steps by −0.027 eV across it, as the height rises towards the cation face. So a positive guest lies 0.027 eV higher anywhere above the fault, until free carriers screen the step. Its energies are shifted to count from the crystal on the other side, with the repeated cell's own field taken out. Every method takes r²SCAN's step, so they agree more than they otherwise would. ", "method": "r²SCAN in VASP 6.6.1, with plane waves and PAW, in a fixed periodic cell of 288 sites, in which the faults lie 17 Å apart and the guest 11.7 Å from its images. The learned potential PET-MAD, which knows no charge, relaxed 24 starts, with the guest or its neighbours pushed off each site. r²SCAN relaxed every atom, from each ideal site and from a form off it, and from six pushes of the guest or a neighbour, shaken and without symmetry. It took the PAW files As, B and Zr_sv, and our own optimiser moved the atoms. Any Bader charges are critic2's, on VASP's grid, and any moments are within the PAW spheres. The plane waves had a cutoff of 400 eV, with Gaussian smearing of 0.01 eV, and energies are taken to zero width. The k-mesh was 2×2×1, shifted off Γ. Each final structure was run with and without spin, unless it had closed shells and a gap of over 0.4 eV, and the lower state kept. HSE06 and PBEsol repeated the main sites as single points on r²SCAN's structures, at 400 and 400 eV. The structures were scaled by 0.998 for PBEsol, which brings the pure host to that functional's own volume. HSE06 began from r²SCAN's spin, at the one k-point (¼, ¼, ¼) and with a coarser grid for the orbitals, and its energies add r²SCAN's change from those to its own mesh and grid. There is no spin–orbit coupling, and no vibration or temperature. Neighbours are listed out to 2.53 Å, or to 1.22 times the nearest one's distance if that is more. The clean fault's and the perfect crystal's values are from smaller cells, with their own meshes and cutoffs. VASP's warning BRMIX is harmless where it comes from starting a charged cell with neutral atoms' densities.", "known_errors": "No segregation energy has been checked against a measurement. Wider or longer cells moved ten guests' energies by 0.003 eV (3%) on average, and at most by 0.019. A search with about three times the starts, and harder shakes, changed one of 32 cases drawn at random by over 0.01 eV: an interstitial H, by 0.08. None of those guests had a lone pair. Any checks and tests that are quoted were made in another program, our DFT code, on like cells. On 33 cases in semiconductors, the two programs' segregation energies differed on average by 0.005 eV (2%) in r²SCAN and 0.004 (2%) in HSE06, and at most by 0.04 of 1.5 eV.", "lowest_site_near_the_fault": {"height_ang": 1.74}, "sites": [{"height_ang": -1.05, "r2SCAN": {"without_the_guest": {"stacking": "hexagonal", "neighbours_ang": "3 As at 2.073, 1 As at 2.094"}, "neighbours_ang": "2 As at 2.432, 1 As at 2.441, 2 B at 2.683, 1 As at 2.878", "move_off_the_site_ang": 1.0, "bader_charge_e": 1.6, "gap_on_a_mesh_that_misses_the_band_edges_eV": 0.89}}, {"height_ang": 1.74, "r2SCAN": {"without_the_guest": {"stacking": "cubic", "neighbours_ang": "1 As at 2.069, 3 As at 2.074"}, "neighbours_ang": "3 As at 2.432, 1 As at 2.622, 3 B at 2.797, 1 As at 2.816", "move_off_the_site_ang": 0.86, "bader_charge_e": 1.5, "gap_on_a_mesh_that_misses_the_band_edges_eV": 1.12}}, {"height_ang": -3.81, "r2SCAN": {"without_the_guest": {"stacking": "cubic", "neighbours_ang": "4 As at 2.073"}, "neighbours_ang": "2 As at 2.426, 1 As at 2.429, 2 B at 2.678, 1 B at 2.696, 1 As at 2.875", "move_off_the_site_ang": 1.0, "bader_charge_e": 1.6, "gap_on_a_mesh_that_misses_the_band_edges_eV": 1.17}}, {"height_ang": 4.5, "r2SCAN": {"without_the_guest": {"stacking": "cubic", "neighbours_ang": "4 As at 2.072"}, "neighbours_ang": "3 As at 2.432, 3 B at 2.682, 1 As at 2.880", "move_off_the_site_ang": 1.0, "bader_charge_e": 1.6, "gap_on_a_mesh_that_misses_the_band_edges_eV": 1.15}}, {"height_ang": -6.57, "r2SCAN": {"without_the_guest": {"stacking": "cubic", "neighbours_ang": "4 As at 2.073"}, "neighbours_ang": "3 As at 2.432, 3 B at 2.683, 1 As at 2.880", "move_off_the_site_ang": 1.0, "bader_charge_e": 1.6, "gap_on_a_mesh_that_misses_the_band_edges_eV": 1.16}}, {"height_ang": 7.27, "role": "the reference", "stands_at_eV": 0.027, "r2SCAN": {"without_the_guest": {"stacking": "cubic", "neighbours_ang": "4 As at 2.073"}, "neighbours_ang": "3 As at 2.433, 3 B at 2.683, 1 As at 2.878", "move_off_the_site_ang": 1.0, "bader_charge_e": 1.6, "gap_on_a_mesh_that_misses_the_band_edges_eV": 1.16}}], "clean_fault_r2SCAN": {"energy_mJ_per_m2": 15.7, "expansion_along_the_normal_ang": 0.021, "volume_for_each_site_ang3": 13.73}, "perfect_crystal_r2SCAN": {"space_group": "F-43m (216)", "unstrained_cell_to_which_the_indices_refer": {"a_ang": 4.787, "b_ang": 4.787, "c_ang": 4.787, "alpha": 90.0, "beta": 90.0, "gamma": 90.0}, "bulk_modulus_at_fixed_shape_and_sites_GPa": 142, "unstrained_gap_on_its_own_denser_mesh_eV": 1.4}, "structures_r2SCAN": {"about": "The atoms are those nearest the guest, in Å from it, with z along the fault's normal.", "cell_ang": [[10.154, -5.862, 0.0], [0.0, 11.725, 0.0], [0.0, 0.0, 33.204]], "at_a_height_of_-1.05_ang": ["Zr 0.000 0.000 0.000", "As 1.126 1.739 -1.275", "As -0.943 -1.844 -1.275", "As -0.979 0.566 2.163", "B 2.609 0.493 -0.389", "B 0.878 -2.505 -0.388", "As -2.340 1.351 -0.989", "B 0.862 1.482 2.507", "B -0.852 -1.487 2.507", "As 2.556 0.484 1.746", "As 0.860 -2.455 1.746", "As 2.585 -1.493 -1.092", "B 0.939 3.534 -0.359", "B -2.592 -2.580 -0.358", "B -0.803 -1.566 -3.276", "B 0.955 1.479 -3.277", "B 2.565 -1.480 2.433"], "at_the_reference": ["Zr 0.000 0.000 0.000", "As 1.136 1.742 -1.261", "As -0.941 -1.854 -1.261", "As -0.969 0.560 2.161", "B 0.843 -0.487 2.497", "B 2.609 0.506 -0.373", "B 0.866 -2.513 -0.373", "As -2.346 1.354 -0.973", "As 2.550 0.509 1.746", "As 0.835 -2.463 1.746", "As 2.577 -1.488 -1.071", "B 0.929 3.534 -0.337", "B -2.597 -2.571 -0.337", "B -2.621 -0.540 2.547", "B -0.842 2.542 2.547", "B -0.809 -1.560 -3.259", "B 0.947 1.481 -3.259"]}, "run_times": ["r²SCAN relaxation of the perfect crystal, in VASP (2 atoms): 78 s on 16 vCPUs (AMD EPYC).", "r²SCAN relaxation of a fault, with single points of it and of the perfect crystal, in VASP, 2 runs (24 to 52 atoms): 210 to 814 s each on 32 vCPUs (AMD EPYC).", "a search of a guest's sites and forms on the learned potential PET-MAD (288 atoms): 185 s on 16 vCPUs (AMD EPYC).", "r²SCAN runs of the wide cell without a guest, in VASP, 2 runs (288 atoms): 887 to 4,587 s each on 32 vCPUs (Intel Xeon).", "r²SCAN relaxation and single point of a guest at one site, in VASP, 48 runs (288 atoms): 3,253 to 20,607 s each on 32 vCPUs (AMD EPYC, Intel Xeon).", "HSE06 single points on r²SCAN's structures, in VASP, 3 runs (288 atoms): 4,510 to 7,517 s each on 32 vCPUs (AMD EPYC, Intel Xeon).", "PBEsol search for the perfect crystal's volume, in VASP (2 atoms): 12 s on 16 vCPUs (AMD EPYC).", "PBEsol single points on r²SCAN's structures, in VASP, 3 runs (288 atoms): 436 to 530 s each on 32 vCPUs (Intel Xeon)."]}